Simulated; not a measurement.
{"formula": "Ti6GeBi2", "space_group": "P-62m", "property": "orbital make-up of the electronic states", "method": {"name": "r²SCAN, with Löwdin's projections of the states", "program": "our DFT code", "known_error": "In our tests on 61 crystals, our DFT code and VASP agreed within 0.05 eV on a centre and 1 point on a share nine times in ten, but another choice of orbitals often changes a share by 10 to 60% of itself, and typically moves a centre by 0.1 eV, or by 0.3 for an early metal's d and 0.7 for a metal's p."}, "notes": ["Our DFT code projects the states on free atoms' orbitals, made orthogonal by Löwdin's method, and our own script averages over energy, so counts and shares are approximate.", "A shell's centre is the mean energy of the middle 80% of its filled states, over all its element's atoms, and its marks are the means around their 10% and 90% points. Its count includes its share of the bonds, so a formally empty shell has one too.", "Energies are from the Fermi level, and states are counted down to −17 eV. A shell may have gaps between its marks, so its centre is a mean and needn't be a level. Weight in a distant band can pull a mark far out, and the centre too.", "Densities of states are of both spins, and are converged to about 5%, except beside narrow peaks and in dips. Those at the Fermi level are averaged over about 0.1 eV, so beside a steep edge they take in its tail.", "The rest of the states lies in shells that aren't named, such as most elements' outer s, or in no orbital, as between the atoms. Most metals' empty p shells aren't projected on, so their neighbours' counts and shares take in part of that weight.", "These states are calculated without spin–orbit coupling, which would split Bi 6p."], "values": {"filled_shells": {"Ti 3d": {"electrons_per_atom": 3.0, "centre_eV": -1.64, "lower_mark_eV": -4.3, "upper_mark_eV": -0.5}, "Ge 4s": {"electrons_per_atom": 1.3, "centre_eV": -9.68, "lower_mark_eV": -10.1, "upper_mark_eV": -8.1}, "Ge 4p": {"electrons_per_atom": 3.3, "centre_eV": -3.46, "lower_mark_eV": -5.1, "upper_mark_eV": -2.5}, "Bi 6s": {"electrons_per_atom": 1.6, "centre_eV": -12.18, "lower_mark_eV": -12.8, "upper_mark_eV": -10.2}, "Bi 6p": {"electrons_per_atom": 3.8, "centre_eV": -3.89, "lower_mark_eV": -5.5, "upper_mark_eV": -2.2}}, "states_at_the_fermi_level_per_eV_per_atom": 0.58, "mean_states_per_eV_per_atom_in_ranges_from_the_fermi_level": {"−1.5 to 0 eV": 1.01, "−0.3 to 0 eV": 0.35, "0 to 0.3 eV": 1.47, "0 to 1.5 eV": 1.32}, "shares_at_the_fermi_level_percent": {"Ti 3d": 93, "Bi 6p": 1, "Ge 4p": 1, "the rest": 4}, "states_at_the_fermi_level_per_eV_per_atom_of_its_element": {"Ti 3d": 0.81, "Ge 4s": 0.003, "Ge 4p": 0.062, "Bi 6s": 0.003, "Bi 6p": 0.039}}, "structure": {"cell": {"a": 7.191, "c": 3.779}, "sites": [["Ti", "3f", 0.3804, 0, 0], ["Ti", "3g", 0.7655, 0, 0.5], ["Ge", "1a", 0, 0, 0], ["Bi", "2d", "1/3", "2/3", 0.5]], "relaxed_in": "r²SCAN", "starting_structure": "a guess, made by putting other elements into another crystal's structure, and relaxing or resizing it with learned potentials"}, "ground_state": {"method": "r²SCAN", "program": "our DFT code", "energy_above_hull_meV_per_atom": 12, "magnetic_order": "none"}, "notes_on_the_results": {"notes": ["Within 1.5 eV of the Fermi level the density of states, per eV and atom and averaged over about 0.1 eV, is highest (2.29) at −1.25 eV. It stays above half of that from −1.48 to −0.98 eV. Within 1.5 eV of the Fermi level it is lowest (0.25) at −0.30 eV."]}, "run_times": {"this_property": ["Our DFT code, r²SCAN single point with density of states (9 atoms, 324 k-points, 2,057-point k-mesh for the density of states): 24 s on 16 vCPUs (AMD EPYC)."]}}